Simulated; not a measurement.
{"material": "P-3m1 ZrS₂(0001) on Pnma GeS(100)", "family": "junctions of semiconductors and insulators", "design": {"substrate": "GeS", "film": "ZrS2", "fit": 1}, "method": "One abrupt interface between two stoichiometric slabs in vacuum, at 0 K, with the film strained to the substrate. Indices are on the axes of each space group's standard setting. Each crystal was relaxed beforehand in r²SCAN+rVV10 in VASP. The learned potential PET-MAD ranked its faces and endings, and with D3 chose the arrangement, and but for magnetic metals and some other magnets set the film's thinning and inner displacements and each slab's far face, which DFT holds as they are. r²SCAN+rVV10 in our DFT code (PAW, 480 eV, dipole correction) relaxed up to 6 Å on each side of the interface, and the same atoms of each slab alone, for up to three pairs of endings. The values are those of the pair with the highest work of separation less the cost of its two cuts, which is the potential's less what the bare slabs gain in DFT. Band edges are those of the unstrained bulk crystals in HSE06, plus any spin–orbit shift from r²SCAN in VASP, lined up by the atoms' potentials in each slab's middle, and followed to the interface along any field there.", "check_against_measurements": {"summary": "The valence offsets were compared with published measurements on 103 pairs, whatever face was measured, and the conduction offsets on 40, many of them derived from measured gaps. They were 0.91 and 0.93 eV off (root mean square). Half of the valence offsets were within 0.38 eV, but 19 missed by over 1 eV, and the worst by 3.9 eV. Sorted afterwards, those with a face that is said to be made neutral by a partly filled plane, or with a warning of a field, did no better than predicting no change, and those with a gap of over 6 eV were about 1.2 eV off. The work and the dipole are unchecked. About a fifth of the library was added after this comparison: most of its magnets, ordered alloys and semimetals, every crystal of over 24 atoms, and those with Pr, Nd or a noble gas.", "properties": {"valence offset": {"bar": "missed, with a mean error in a change of 0.92 eV, against a bar of 0.35 and 1.76 for predicting no change", "least_change_taken_as_resolved": "0.95 eV"}, "conduction offset": {"bar": "missed, with a mean error in a change of 0.70 eV, against a bar of 0.35 and 1.42 for predicting no change", "least_change_taken_as_resolved": "0.95 eV"}}}, "warnings": ["Nothing tests how far the two crystals would react in time, or whether this interface could be grown. Other faces, endings or oxygen contents can give very different values."], "caution": "Some of these results are doubtful; see the notes after them.", "substrate": {"formula": "GeS", "space_group": "Pnma", "lattice_lengths_A": [10.519, 3.602, 4.409], "face": "(100)", "cells_in_the_ending": 1, "outer_planes_before_relaxing": "GeS, GeS at 2.5 Å", "on_the_relaxed_bare_face": "each element's outermost atom lies at a depth of 0.0 Å for Ge and 0.3 Å for S", "hse06_gap_eV": 1.69, "r2scan_rvv10_gap_without_spin_orbit_coupling_eV": 1.3, "spin_orbit_coupling_included": true, "bare_ionisation_energy_eV": 5.16, "bare_electron_affinity_eV": 3.47}, "film": {"formula": "ZrS2", "space_group": "P-3m1", "lattice_lengths_A": [3.678, 3.678, 5.856], "face": "(0001)", "cells_in_the_ending": 1, "outer_planes_before_relaxing": "S, Zr at 1.4 Å, S at 2.9 Å", "on_the_relaxed_bare_face": "each element's outermost atom lies at a depth of 0.0 Å for S and 1.4 Å for Zr", "note": "The lattice lengths are the unstrained crystal's, and the bare levels the strained film's.", "hse06_gap_eV": 1.67, "r2scan_rvv10_gap_without_spin_orbit_coupling_eV": 1.17, "spin_orbit_coupling_included": true, "bare_ionisation_energy_eV": 6.88, "bare_electron_affinity_eV": 5.21}, "fit": "4 cells of ZrS₂(0001) on 3 of GeS(100), with [11-20] along [010], in 47.6 Å² and 108 atoms; the film is strained by +3.8% and −2.1% in the plane and −0.3% along its normal", "values": {"valence_offset_eV": -1.31, "conduction_offset_eV": -1.33, "work_of_separation_J_per_m2": 0.32, "shortest_distance_across_A": 3.17, "interface_dipole_eV": 0.41, "alignment": "staggered (type II), with the lower conduction edge in ZrS₂ and the higher valence edge in GeS"}, "standard_errors": {"valence_offset_eV": 0.2, "conduction_offset_eV": 0.2, "interface_dipole_eV": 0.2}, "definitions": {"valence_offset_eV": "The film's valence edge less the substrate's.", "conduction_offset_eV": "The film's conduction edge less the substrate's.", "work_of_separation_J_per_m2": "The energy to part the interface into two relaxed slabs, with the film still strained.", "shortest_distance_across_A": "The shortest distance between an atom of the substrate and one of the film.", "interface_dipole_eV": "How far joining raises the film's levels against the substrate's, from where a common vacuum level puts them.", "standard_errors": "Rough allowances for tied endings, a field in a slab, charge in r²SCAN's bands or a semimetal's gap on the k-mesh. They aren't statistical, and leave out the method's own error."}, "search": ["the learned potential PET-MAD, with D3's dispersion, relaxed 32 placings, and has a work of separation of 0.38 J/m² for this one", "GeS ends, before relaxing and in one cell of its face, in GeS, GeS at 2.5 Å", "ZrS₂ ends, before relaxing and in one cell of its face, in S, Zr at 1.4 Å, S at 2.9 Å"], "other_endings": [], "bonding": "shortest distance across 3.17 Å (S–Ge, the film's atom first); contacts within 1.17 times their covalent radii and 0.7 Å of both atoms' shortest: none", "structure": {"cell_A": [[3.602, 0.0, 0.0], [0.0, 13.228, 0.0], [0.0, 0.0, 60.48]], "symbols": "Ge S S Ge Ge S S Ge Ge S S Ge Ge S S Ge Ge S S Ge Ge S S Ge Ge S S Ge Ge S S Ge Ge S S Ge Ge S S Ge Ge S S Ge Ge S S Ge Ge S S Ge Ge S S Ge Ge S S Ge S Zr S S Zr S S Zr S S Zr S S Zr S S Zr S S Zr S S Zr S S Zr S S Zr S S Zr S S Zr S S Zr S S Zr S S Zr S S Zr S", "substrate_atoms": 60, "positions_from_the_learned_potential_A": [[2.7, 2.65, 6.63], [0.9, 4.25, 6.94], [2.7, 2.06, 8.97], [0.9, 0.46, 9.27], [2.7, 3.83, 11.99], [0.9, 2.24, 12.29], [2.7, 0.03, 14.36], [0.9, 1.63, 14.65], [2.7, 2.78, 17.25], [0.9, 4.38, 17.55], [2.7, 2.17, 19.61], [0.9, 0.58, 19.91], [2.7, 3.83, 22.51], [0.9, 2.24, 22.8], [2.7, 0.03, 24.87], [0.9, 1.63, 25.17], [2.7, 2.68, 27.94], [0.9, 4.29, 28.18], [2.7, 2.13, 30.29], [0.9, 0.52, 30.63], [2.7, 7.06, 6.63], [0.9, 8.66, 6.94], [2.7, 6.47, 8.97], [0.9, 4.87, 9.27], [2.7, 8.24, 11.99], [0.9, 6.64, 12.29], [2.7, 4.44, 14.36], [0.9, 6.03, 14.65], [2.7, 7.19, 17.25], [0.9, 8.79, 17.55], [2.7, 6.58, 19.61], [0.9, 4.99, 19.91], [2.7, 8.24, 22.51], [0.9, 6.64, 22.8], [2.7, 4.44, 24.87], [0.9, 6.03, 25.17], [2.71, 7.12, 27.8], [0.91, 8.72, 28.05], [2.71, 6.57, 30.15], [0.91, 4.96, 30.52], [2.7, 11.46, 6.63], [0.9, 13.07, 6.94], [2.7, 10.87, 8.97], [0.9, 9.28, 9.27], [2.7, 12.65, 11.99], [0.9, 11.05, 12.29], [2.7, 8.85, 14.36], [0.9, 10.44, 14.65], [2.7, 11.6, 17.25], [0.9, 13.2, 17.55], [2.7, 10.99, 19.61], [0.9, 9.4, 19.91], [2.7, 12.65, 22.51], [0.9, 11.05, 22.8], [2.7, 8.85, 24.87], [0.9, 10.44, 25.17], [2.7, 11.52, 27.97], [0.9, 13.11, 28.26], [2.7, 10.86, 30.28], [0.91, 9.22, 30.48], [2.71, 10.31, 53.85], [0.91, 11.44, 52.43], [0.91, 9.26, 51.01], [2.72, 10.38, 48.09], [0.92, 11.51, 46.66], [0.92, 9.32, 45.23], [2.72, 10.38, 42.25], [0.92, 11.51, 40.82], [0.92, 9.32, 39.39], [2.72, 10.44, 36.45], [0.92, 11.58, 35.06], [0.92, 9.4, 33.61], [0.91, 7.01, 53.85], [2.71, 8.13, 52.43], [2.71, 5.95, 51.01], [0.91, 7.08, 48.09], [2.72, 8.2, 46.66], [2.72, 6.01, 45.23], [0.91, 7.08, 42.25], [2.72, 8.2, 40.82], [2.72, 6.01, 39.39], [0.92, 7.14, 36.45], [2.72, 8.26, 35.05], [2.72, 6.07, 33.61], [2.71, 3.7, 53.85], [0.91, 4.82, 52.43], [0.91, 2.65, 51.01], [2.72, 3.77, 48.09], [0.92, 4.89, 46.66], [0.92, 2.7, 45.23], [2.72, 3.77, 42.25], [0.92, 4.89, 40.82], [0.92, 2.7, 39.39], [2.72, 3.83, 36.46], [0.92, 4.95, 35.06], [0.92, 2.77, 33.61], [0.91, 0.39, 53.85], [2.71, 1.52, 52.43], [2.71, 12.57, 51.01], [0.91, 0.46, 48.09], [2.72, 1.59, 46.66], [2.72, 12.62, 45.23], [0.91, 0.46, 42.25], [2.72, 1.59, 40.82], [2.72, 12.62, 39.39], [0.92, 0.52, 36.46], [2.72, 1.65, 35.05], [2.72, 12.7, 33.61]], "relaxed_positions_A": [[2.7, 2.65, 6.63], [0.9, 4.25, 6.94], [2.7, 2.06, 8.97], [0.9, 0.46, 9.27], [2.7, 3.83, 11.99], [0.9, 2.24, 12.29], [2.7, 0.03, 14.36], [0.9, 1.63, 14.65], [2.7, 2.78, 17.25], [0.9, 4.38, 17.55], [2.7, 2.17, 19.61], [0.9, 0.58, 19.91], [2.7, 3.83, 22.51], [0.9, 2.24, 22.8], [2.7, 0.03, 24.87], [0.9, 1.63, 25.17], [2.7, 2.7, 27.9], [0.9, 4.31, 28.15], [2.7, 2.14, 30.26], [0.9, 0.54, 30.55], [2.7, 7.06, 6.63], [0.9, 8.66, 6.94], [2.7, 6.47, 8.97], [0.9, 4.87, 9.27], [2.7, 8.24, 11.99], [0.9, 6.64, 12.29], [2.7, 4.44, 14.36], [0.9, 6.03, 14.65], [2.7, 7.19, 17.25], [0.9, 8.79, 17.55], [2.7, 6.58, 19.61], [0.9, 4.99, 19.91], [2.7, 8.24, 22.51], [0.9, 6.64, 22.8], [2.7, 4.44, 24.87], [0.9, 6.03, 25.17], [2.7, 7.14, 27.78], [0.9, 8.75, 28.04], [2.7, 6.57, 30.13], [0.9, 4.97, 30.47], [2.7, 11.46, 6.63], [0.9, 13.07, 6.94], [2.7, 10.87, 8.97], [0.9, 9.28, 9.27], [2.7, 12.65, 11.99], [0.9, 11.05, 12.29], [2.7, 8.85, 14.36], [0.9, 10.44, 14.65], [2.7, 11.6, 17.25], [0.9, 13.2, 17.55], [2.7, 10.99, 19.61], [0.9, 9.4, 19.91], [2.7, 12.65, 22.51], [0.9, 11.05, 22.8], [2.7, 8.85, 24.87], [0.9, 10.44, 25.17], [2.7, 11.54, 27.92], [0.9, 13.14, 28.21], [2.7, 10.88, 30.26], [0.9, 9.26, 30.42], [2.71, 10.29, 53.88], [0.91, 11.41, 52.46], [0.91, 9.24, 51.04], [2.72, 10.36, 48.11], [0.92, 11.48, 46.69], [0.92, 9.29, 45.26], [2.72, 10.36, 42.27], [0.92, 11.48, 40.85], [0.92, 9.29, 39.42], [2.72, 10.45, 36.44], [0.92, 11.58, 35.01], [0.92, 9.38, 33.6], [0.91, 6.98, 53.88], [2.71, 8.11, 52.46], [2.71, 5.93, 51.04], [0.91, 7.05, 48.11], [2.72, 8.18, 46.69], [2.72, 5.99, 45.26], [0.91, 7.05, 42.27], [2.72, 8.18, 40.85], [2.72, 5.99, 39.42], [0.92, 7.13, 36.45], [2.72, 8.27, 35.04], [2.72, 6.09, 33.59], [2.71, 3.68, 53.88], [0.91, 4.8, 52.46], [0.91, 2.62, 51.04], [2.72, 3.75, 48.11], [0.92, 4.87, 46.69], [0.92, 2.68, 45.26], [2.72, 3.75, 42.27], [0.92, 4.87, 40.85], [0.92, 2.68, 39.42], [2.72, 3.82, 36.44], [0.92, 4.95, 35.02], [0.92, 2.77, 33.58], [0.91, 0.37, 53.88], [2.71, 1.49, 52.46], [2.71, 12.54, 51.04], [0.91, 0.44, 48.11], [2.72, 1.56, 46.69], [2.72, 12.6, 45.26], [0.91, 0.44, 42.27], [2.72, 1.56, 40.85], [2.72, 12.6, 39.42], [0.92, 0.52, 36.44], [2.72, 1.65, 35.02], [2.72, 12.7, 33.58]], "largest_force_eV_per_A": 0.018}, "notes_on_the_results": {"warnings": ["In r²SCAN's narrower gaps the two crystals' bands overlap, so charge that passes between them may make the offsets too small."]}, "run_times": ["structure search with the learned potential PET-MAD and D3 (108 atoms): 219 s on 16 vCPUs (AMD EPYC).", "r²SCAN+rVV10 potentials and edges of a bulk crystal in our DFT code, 2 runs (3 to 8 atoms): 6 to 11 s each on 16 vCPUs (Intel Xeon).", "HSE06 band edges of a bulk crystal in our DFT code, 2 runs (3 to 8 atoms): 6 to 8 s each on 16 vCPUs (AMD EPYC).", "r²SCAN+rVV10 relaxation of a slab in our DFT code, 3 runs (48 to 108 atoms): 17 to 577 s each on 16 vCPUs (AMD EPYC).", "r²SCAN+rVV10 single point of a slab in our DFT code, 3 runs (48 to 108 atoms): 13 to 220 s each on 16 vCPUs (AMD EPYC, Intel Xeon)."]}